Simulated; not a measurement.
{"formula": "BaCu2Sb2", "space_group": "C2/m", "property": "orbital make-up of the electronic states", "method": {"name": "r²SCAN, with Löwdin's projections of the states", "program": "our DFT code", "known_error": "In our tests on 61 crystals, our DFT code and VASP agreed within 0.05 eV on a centre and 1 point on a share nine times in ten, but another choice of orbitals often changes a share by 10 to 60% of itself, and typically moves a centre by 0.1 eV, or by 0.3 for an early metal's d and 0.7 for a metal's p."}, "notes": ["Our DFT code projects the states on free atoms' orbitals, made orthogonal by Löwdin's method, and our own script averages over energy, so counts and shares are approximate.", "A shell's centre is the mean energy of the middle 80% of its filled states, over all its element's atoms, and its marks are the means around their 10% and 90% points. Its count includes its share of the bonds, so a formally empty shell has one too.", "Energies are from the Fermi level, and states are counted down to −12 eV, or −17 for Ba 5p, Sb 5s and Sb 5p. A shell may have gaps between its marks, so its centre is a mean and needn't be a level. Weight in a distant band can pull a mark far out, and the centre too.", "Densities of states are of both spins, and are converged to about 5%, except beside narrow peaks and in dips. Those at the Fermi level are averaged over about 0.1 eV, so beside a steep edge they take in its tail.", "The rest of the states lies in shells that aren't named, such as most elements' outer s, or in no orbital, as between the atoms. Most metals' empty p shells aren't projected on, so their neighbours' counts and shares take in part of that weight.", "The empty d shell of Ba is projected on for the shares, and not for the counts.", "The d shell of Ba is wide enough to take in part of the neighbours' states, so its weight at the Fermi level can be too high.", "These states are calculated without spin–orbit coupling, which would split Ba 5p and Sb 5p."], "values": {"filled_shells": {"Ba 5p": {"electrons_per_atom": 6.0, "centre_eV": -13.88, "lower_mark_eV": -14.1, "upper_mark_eV": -13.2}, "Cu 3d": {"electrons_per_atom": 9.8, "centre_eV": -3.21, "lower_mark_eV": -4.1, "upper_mark_eV": -2.2}, "Sb 5s": {"electrons_per_atom": 1.8, "centre_eV": -9.61, "lower_mark_eV": -10.8, "upper_mark_eV": -4.8}, "Sb 5p": {"electrons_per_atom": 4.1, "centre_eV": -3.05, "lower_mark_eV": -5.5, "upper_mark_eV": -0.8}}, "states_at_the_fermi_level_per_eV_per_atom": 0.25, "mean_states_per_eV_per_atom_in_ranges_from_the_fermi_level": {"−1.5 to 0 eV": 0.43, "−0.3 to 0 eV": 0.27, "0 to 0.3 eV": 0.25, "0 to 1.5 eV": 0.28}, "shares_at_the_fermi_level_percent": {"Sb 5p": 60, "Ba 5d": 15, "Cu 3d": 13, "Sb 5s": 5, "the rest": 8}, "states_at_the_fermi_level_per_eV_per_atom_of_its_element": {"Ba 5d": 0.19, "Cu 3d": 0.079, "Sb 5s": 0.028, "Sb 5p": 0.37}}, "structure": {"cell": {"a": 12.234, "b": 4.483, "c": 4.687, "beta": 110.71}, "sites": [["Ba", "2a", 0, 0, 0], ["Cu", "4i", 0.2473, 0, 0.8324], ["Sb", "4i", 0.3585, 0, 0.4233]], "relaxed_in": "r²SCAN", "starting_structure": "a guess, made by putting other elements into another crystal's structure, and relaxing or resizing it with learned potentials"}, "ground_state": {"method": "r²SCAN", "program": "our DFT code", "energy_above_hull_meV_per_atom": 0, "magnetic_order": "none"}, "notes_on_the_results": {"notes": ["Within 1.5 eV of the Fermi level the density of states, per eV and atom and averaged over about 0.1 eV, is highest (0.61) at the lower end of that range. Within 1.5 eV of the Fermi level it is lowest (0.25) at +0.25 eV."]}, "run_times": {"this_property": ["Our DFT code, r²SCAN single point with density of states, 2 runs (5 atoms, 648 k-points, 3,840-point k-mesh for the density of states): 23 s each on 16 vCPUs (AMD EPYC).", "Of these, the runs added for the analysis of the shells (methods run: r²SCAN) used 6.1 vCPU-minutes.", "Of these, the runs added for the analysis of the Fermi level (methods run: r²SCAN) used 6.1 vCPU-minutes.", "A calculation may also rest on runs that weren't added for it."]}}